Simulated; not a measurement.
{"material": "P6₃/mmc CaIn₂P₂(0001) on P-3m1 SrMg₂Bi₂(0001)", "family": "junctions of semiconductors and insulators", "design": {"substrate": "SrMg2Bi2", "film": "CaIn2P2", "fit": 1}, "method": "One abrupt interface between two stoichiometric slabs in vacuum, at 0 K, with the film strained to the substrate. Indices are on the axes of each space group's standard setting. Each crystal was relaxed beforehand in r²SCAN+rVV10 in VASP. The learned potential PET-MAD ranked its faces and endings, and with D3 chose the arrangement, and but for magnetic metals and some other magnets set the film's thinning and inner displacements and each slab's far face, which DFT holds as they are. r²SCAN+rVV10 in our DFT code (PAW, 480 eV, dipole correction) relaxed up to 6 Å on each side of the interface, and the same atoms of each slab alone, for up to three pairs of endings. The values are those of the pair with the highest work of separation less the cost of its two cuts, which is the potential's less what the bare slabs gain in DFT. Band edges are those of the unstrained bulk crystals in HSE06, plus any spin–orbit shift, lined up by the atoms' potentials in each slab's middle, and followed to the interface along any field there. The spin–orbit shifts of SrMg₂Bi₂ are HSE06's own, on that build. They're how far the whole zone's edges move, against the mean potential, when the coupling is turned on. The spin–orbit shifts of CaIn₂P₂ are from r²SCAN in VASP.", "check_against_measurements": {"summary": "The valence offsets were compared with published measurements on 103 pairs, whatever face was measured, and the conduction offsets on 40, many of them derived from measured gaps. They were 0.91 and 0.93 eV off (root mean square). Half of the valence offsets were within 0.38 eV, but 19 missed by over 1 eV, and the worst by 3.9 eV. Sorted afterwards, those with a face that is said to be made neutral by a partly filled plane, or with a warning of a field, did no better than predicting no change, and those with a gap of over 6 eV were about 1.2 eV off. The work and the dipole are unchecked. About a fifth of the library was added after this comparison: most of its magnets, ordered alloys and semimetals, every crystal of over 24 atoms, and those with Pr, Nd or a noble gas.", "properties": {"valence offset": {"bar": "missed, with a mean error in a change of 0.92 eV, against a bar of 0.35 and 1.76 for predicting no change", "least_change_taken_as_resolved": "0.95 eV"}, "conduction offset": {"bar": "missed, with a mean error in a change of 0.70 eV, against a bar of 0.35 and 1.42 for predicting no change", "least_change_taken_as_resolved": "0.95 eV"}}}, "warnings": ["Nothing tests how far the two crystals would react in time, or whether this interface could be grown. Other faces, endings or oxygen contents can give very different values."], "caution": "Some of these results are doubtful; see the notes after them.", "substrate": {"formula": "SrMg2Bi2", "space_group": "P-3m1", "lattice_lengths_A": [4.796, 4.796, 7.939], "face": "(0001)", "cells_in_the_ending": 1, "outer_planes_before_relaxing": "Mg, Bi at 1.0 Å, Sr at 3.0 Å", "on_the_relaxed_bare_face": "each element's outermost atom lies at a depth of 0.0 Å for Mg, 0.6 Å for Bi and 2.7 Å for Sr", "hse06_gap_eV": 0.48, "r2scan_rvv10_gap_without_spin_orbit_coupling_eV": 1.14, "spin_orbit_coupling_included": true, "bare_ionisation_energy_eV": 3.39, "bare_electron_affinity_eV": 2.91}, "film": {"formula": "CaIn2P2", "space_group": "P6_3/mmc", "lattice_lengths_A": [4.036, 4.036, 17.422], "face": "(0001)", "cells_in_the_ending": 1, "outer_planes_before_relaxing": "In, P at 1.2 Å, Ca at 3.0 Å", "on_the_relaxed_bare_face": "each element's outermost atom lies at a depth of 0.0 Å for In, 1.6 Å for P and 3.5 Å for Ca", "note": "The lattice lengths are the unstrained crystal's, and the bare levels the strained film's.", "hse06_gap_eV": 1.14, "r2scan_rvv10_gap_without_spin_orbit_coupling_eV": 0.86, "spin_orbit_coupling_included": true, "bare_ionisation_energy_eV": 4.56, "bare_electron_affinity_eV": 3.42}, "fit": "4 cells of CaIn₂P₂(0001) on 3 of SrMg₂Bi₂(0001), with [2-1-10] along [1-100], in 59.8 Å² and 105 atoms; the film is strained by +2.9% and +2.9% in the plane and −1.7% along its normal", "values": {"valence_offset_eV": -0.31, "conduction_offset_eV": 0.35, "work_of_separation_J_per_m2": 0.99, "shortest_distance_across_A": 2.83, "interface_dipole_eV": 0.86, "alignment": "straddling (type I), with the lower conduction edge in SrMg₂Bi₂ and the higher valence edge in SrMg₂Bi₂"}, "standard_errors": {}, "definitions": {"valence_offset_eV": "The film's valence edge less the substrate's.", "conduction_offset_eV": "The film's conduction edge less the substrate's.", "work_of_separation_J_per_m2": "The energy to part the interface into two relaxed slabs, with the film still strained.", "shortest_distance_across_A": "The shortest distance between an atom of the substrate and one of the film.", "interface_dipole_eV": "How far joining raises the film's levels against the substrate's, from where a common vacuum level puts them."}, "search": ["the learned potential PET-MAD, with D3's dispersion, relaxed 32 placings, and has a work of separation of 1.00 J/m² for this one", "SrMg₂Bi₂ ends, before relaxing and in one cell of its face, in Mg, Bi at 1.0 Å, Sr at 3.0 Å", "CaIn₂P₂ ends, before relaxing and in one cell of its face, in In, P at 1.2 Å, Ca at 3.0 Å"], "other_endings": [], "bonding": "shortest distance across 2.83 Å (In–Mg, the film's atom first); contacts within 1.17 times their covalent radii and 0.7 Å of both atoms' shortest: In–Mg 5.0 per nm² at 2.83–2.87 Å, In–Bi 1.7 per nm² at 3.00 Å", "structure": {"cell_A": [[0.0, 8.307, 0.0], [-7.194, -4.153, 0.0], [0.0, 0.0, 60.48]], "symbols": "Mg Bi Sr Bi Mg Mg Bi Sr Bi Mg Mg Bi Sr Bi Mg Mg Bi Sr Bi Mg Mg Bi Sr Bi Mg Mg Bi Sr Bi Mg Mg Bi Sr Bi Mg Mg Bi Sr Bi Mg Mg Bi Sr Bi Mg In P Ca P In In P Ca P In In P Ca P In In P Ca P In In P Ca P In In P Ca P In In P Ca P In In P Ca P In In P Ca P In In P Ca P In In P Ca P In In P Ca P In", "substrate_atoms": 45, "positions_from_the_learned_potential_A": [[-2.4, 1.39, 6.7], [-4.8, 2.77, 7.27], [-4.79, 0.0, 9.4], [-2.4, 1.38, 11.43], [-4.8, 2.77, 12.39], [-2.4, 1.38, 14.38], [-4.8, 2.77, 15.34], [-4.8, 0.0, 17.35], [-2.4, 1.38, 19.37], [-4.8, 2.77, 20.33], [-2.4, 1.38, 22.32], [-4.8, 2.77, 23.28], [-4.82, 0.0, 25.32], [-2.41, 1.38, 27.13], [-4.63, 2.86, 28.22], [-4.8, -2.77, 6.7], [-0.0, 2.77, 7.27], [-7.19, -4.15, 9.4], [-4.8, -2.77, 11.43], [-0.0, 2.77, 12.39], [-4.8, -2.77, 14.38], [-0.0, 2.77, 15.34], [0.0, 0.0, 17.35], [-4.8, -2.77, 19.37], [-0.0, 2.77, 20.33], [-4.8, -2.77, 22.32], [-0.0, 2.77, 23.28], [-0.0, 8.28, 25.33], [-4.81, 5.53, 27.15], [-0.01, 2.56, 28.23], [-0.0, 5.54, 6.7], [-2.4, -1.38, 7.27], [-2.39, 4.16, 9.4], [-0.0, 5.54, 11.43], [-2.4, 6.92, 12.39], [-0.0, 5.54, 14.38], [-2.4, 6.92, 15.34], [-2.4, 4.15, 17.35], [-0.0, 5.54, 19.37], [-2.4, 6.92, 20.33], [-0.0, 5.54, 22.32], [-2.4, 6.92, 23.28], [-2.39, 4.16, 25.33], [-0.02, 5.53, 27.88], [-2.59, -1.29, 28.23], [-2.44, 1.38, 53.78], [-3.64, 3.47, 52.57], [-4.83, 1.39, 50.87], [-2.44, 1.39, 49.1], [-3.64, 3.47, 47.97], [-3.64, 3.47, 45.18], [-2.44, 1.39, 44.05], [-4.84, 1.39, 42.29], [-3.64, 3.47, 40.54], [-2.44, 1.39, 39.41], [-2.44, 1.39, 36.63], [-3.64, 3.46, 35.49], [-4.83, 1.41, 33.7], [-2.44, 1.39, 32.12], [-3.6, 3.42, 30.78], [-2.44, 5.54, 53.78], [-3.64, -0.69, 52.57], [-4.83, -2.76, 50.87], [-2.44, 5.54, 49.1], [-3.64, -0.69, 47.97], [-3.64, -0.68, 45.18], [-2.44, 5.55, 44.05], [-4.84, -2.76, 42.29], [-3.64, -0.68, 40.54], [-2.44, 5.54, 39.41], [-2.44, 5.54, 36.63], [-3.64, -0.69, 35.49], [-4.84, -2.76, 33.65], [-2.42, 5.5, 31.98], [-3.61, -0.62, 30.78], [-6.04, -0.69, 53.78], [-0.04, 5.54, 52.57], [-1.24, 3.47, 50.87], [-6.04, -0.69, 49.1], [-0.04, 5.54, 47.97], [-0.04, 5.55, 45.18], [-6.04, -0.68, 44.05], [-1.24, 3.47, 42.29], [-0.04, 5.55, 40.54], [-6.04, -0.69, 39.41], [-6.04, -0.69, 36.63], [-0.04, 5.54, 35.49], [-1.23, 3.45, 33.7], [-6.0, -0.65, 31.99], [-0.04, 5.55, 30.86], [-6.04, 3.46, 53.78], [-0.04, 1.39, 52.57], [-1.24, -0.69, 50.87], [-6.04, 3.46, 49.1], [-0.04, 1.39, 47.97], [-0.04, 1.39, 45.18], [-6.04, 3.47, 44.05], [-1.24, -0.68, 42.29], [-0.04, 1.39, 40.54], [-6.04, 3.47, 39.41], [-6.04, 3.46, 36.63], [-0.04, 1.39, 35.49], [-1.26, -0.69, 33.7], [-6.09, 3.48, 31.99], [-0.1, 1.38, 30.78]], "relaxed_positions_A": [[-2.4, 1.39, 6.7], [-4.8, 2.77, 7.27], [-4.79, 0.0, 9.4], [-2.4, 1.38, 11.43], [-4.8, 2.77, 12.39], [-2.4, 1.38, 14.38], [-4.8, 2.77, 15.34], [-4.8, 0.0, 17.35], [-2.4, 1.38, 19.37], [-4.8, 2.77, 20.33], [-2.4, 1.38, 22.32], [-4.8, 2.77, 23.28], [-4.84, 0.0, 25.29], [-2.41, 1.37, 27.11], [-4.64, 2.83, 28.16], [-4.8, -2.77, 6.7], [-0.0, 2.77, 7.27], [-7.19, -4.15, 9.4], [-4.8, -2.77, 11.43], [0.0, 2.77, 12.39], [-4.8, -2.77, 14.38], [0.0, 2.77, 15.34], [0.0, 0.0, 17.35], [-4.8, -2.77, 19.37], [0.0, 2.77, 20.33], [-4.8, -2.77, 22.32], [0.0, 2.77, 23.28], [0.02, 8.28, 25.3], [-4.8, 5.55, 27.24], [-0.04, 2.6, 28.17], [-0.0, 5.54, 6.7], [-2.4, -1.38, 7.27], [-2.39, 4.16, 9.4], [0.0, 5.54, 11.43], [-2.4, 6.92, 12.39], [0.0, 5.54, 14.38], [-2.4, 6.92, 15.34], [-2.4, 4.15, 17.35], [0.0, 5.54, 19.37], [-2.4, 6.92, 20.33], [0.0, 5.54, 22.32], [-2.4, 6.92, 23.28], [-2.38, 4.18, 25.3], [-0.01, 5.54, 27.8], [-2.53, -1.29, 28.17], [-2.43, 1.4, 53.72], [-3.62, 3.48, 52.5], [-4.82, 1.41, 50.81], [-2.43, 1.41, 49.04], [-3.63, 3.49, 47.9], [-3.63, 3.49, 45.12], [-2.43, 1.41, 43.99], [-4.83, 1.41, 42.23], [-3.63, 3.49, 40.48], [-2.43, 1.41, 39.34], [-2.43, 1.41, 36.56], [-3.63, 3.48, 35.43], [-4.82, 1.42, 33.67], [-2.43, 1.39, 31.99], [-3.61, 3.44, 30.72], [-2.43, 5.56, 53.72], [-3.62, -0.67, 52.5], [-4.82, -2.75, 50.81], [-2.43, 5.56, 49.04], [-3.63, -0.67, 47.9], [-3.63, -0.66, 45.12], [-2.43, 5.56, 43.99], [-4.83, -2.74, 42.23], [-3.63, -0.67, 40.48], [-2.43, 5.56, 39.34], [-2.43, 5.56, 36.56], [-3.63, -0.67, 35.43], [-4.83, -2.75, 33.62], [-2.42, 5.51, 31.87], [-3.62, -0.63, 30.74], [-6.02, -0.67, 53.72], [-0.03, 5.56, 52.5], [-1.23, 3.48, 50.81], [-6.02, -0.67, 49.04], [-0.03, 5.56, 47.9], [-0.03, 5.57, 45.12], [-6.03, -0.67, 43.99], [-1.23, 3.49, 42.23], [-0.03, 5.56, 40.48], [-6.03, -0.67, 39.34], [-6.03, -0.67, 36.56], [-0.03, 5.56, 35.43], [-1.22, 3.47, 33.67], [-6.0, -0.65, 31.89], [-0.02, 5.56, 30.8], [-6.02, 3.48, 53.72], [-0.03, 1.41, 52.5], [-1.23, -0.67, 50.81], [-6.02, 3.48, 49.04], [-0.03, 1.41, 47.9], [-0.03, 1.41, 45.12], [-6.03, 3.49, 43.99], [-1.23, -0.66, 42.23], [-0.03, 1.41, 40.48], [-6.03, 3.49, 39.34], [-6.03, 3.48, 36.56], [-0.03, 1.41, 35.43], [-1.24, -0.68, 33.67], [-6.07, 3.49, 31.91], [-0.08, 1.39, 30.73]], "largest_force_eV_per_A": 0.014}, "notes_on_the_results": {"warnings": ["Alone, the slab of CaIn₂P₂ has states deep in its gap, as a face that isn't fully reconstructed does. Its bare levels, the dipole and the work may therefore be far from a real surface's, and so may the line-up where the crystals hardly bond.", "The joined cell has next to no gap in r²SCAN, so the offsets depend on how the states there are filled.", "The comparison with measurements had no search of the whole zone, and took every spin–orbit shift from r²SCAN, so it doesn't test how the edges of SrMg₂Bi₂ are found here."]}, "run_times": ["structure search with the learned potential PET-MAD and D3 (105 atoms): 99 s on 16 vCPUs (AMD EPYC).", "r²SCAN+rVV10 potentials and edges of a bulk crystal in our DFT code, 2 runs (5 to 10 atoms): 5 to 14 s each on 16 vCPUs (AMD EPYC, Intel Xeon).", "HSE06 band edges of a bulk crystal in our DFT code, 2 runs (5 to 10 atoms): 10 to 13 s each on 16 vCPUs (AMD EPYC, Intel Xeon).", "r²SCAN+rVV10 relaxation of a slab in our DFT code, 3 runs (45 to 105 atoms): 62 to 391 s each on 16 vCPUs (Intel Xeon).", "r²SCAN+rVV10 single point of a slab in our DFT code, 3 runs (45 to 105 atoms): 60 to 257 s each on 16 vCPUs (Intel Xeon).", "HSE06 band edges of SrMg₂Bi₂, at listed points and over the zone, in our DFT code (5 atoms): 22 s on 16 vCPUs (Intel Xeon).", "HSE06 band edges of SrMg₂Bi₂ over the zone, without and with spin–orbit coupling, each started from r²SCAN, in our DFT code (5 atoms): 219 s on 16 vCPUs (Intel Xeon).", "HSE06 band edges of CaIn₂P₂, at listed points and over the zone, in our DFT code (10 atoms): 13 s on 16 vCPUs (AMD EPYC)."]}